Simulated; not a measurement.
{"property": "cleavage with guests", "host": "Cu", "host_structure": "fcc", "plane": "(1 1 1)", "guest": "Bi on Cu sites", "coverage": "2.01 per nm², which is 1 in 9 of the plane's own cells", "series": ["The cleavage of fcc Cu on (1 1 1), with guests on Cu sites, 1 in 9 cells", "The cleavage of fcc Cu on (1 1 1), with Bi on Cu sites"], "definition": "The guests lie in an ordered sheet at the cut. The work of separation is the energy to part the crystal at a cut, per unit area, and so is the sum of the two new faces' energies. The rigid one moves the two sides apart with no atom relaxed, and the traction is its slope with the opening. The relaxed work's change for each guest is the guest's energy on the new face less that in the crystal, which is the segregation energy in Rice and Wang's theory of embrittlement. A negative one weakens the crystal. The number of guests is fixed, as in a fast fracture, and every cell is neutral. The relaxed work takes them from their lowest form in the crystal to their lowest on a face, and the rigid one parts the crystal as it has relaxed around them. The rigid values are those of one cut. The cut one layer further along, or one that leaves the guests on the other half, can be weaker. Other defects of the same atoms in the crystal, such as an interstitial guest beside a vacancy, weren't searched, and may be lower. The z axis is the plane's normal, so a slab's upper face is (1 1 1).", "method": "r²SCAN in VASP 6.6.1 (a patched build), on 63 sites that are 14.4 Å thick, in a cell of 7.58 × 7.58 Å at 60°, with about 12.5 Å of vacuum once they're apart. The learned potential PET-MAD ranked the plane's cuts, of which r²SCAN's lowest was taken, and searched the clean faces for a reconstruction in this cell. It then relaxed the guest from the faces' outermost Cu sites, and from each sort of Cu site in the crystal, in 22 relaxations. r²SCAN relaxed the lowest forms, and every value and structure here is DFT's. In the crystal the plane's lattice and the cell's lean were held, and its height relaxed on the coarser mesh, so the traction at no opening isn't quite zero. The guest was given no moment of its own in its relaxations. Proposed forms in which a layer peels off, or a whole dense plane of a clean face slides onto other sites, were left out, since in a metastable crystal they begin another phase. The slab's middle, with 9 of its atoms, was held as in the crystal. The rest was relaxed on 16 k-points, and the energy is on 48 k-points, with Methfessel–Paxton smearing of 0.3 eV and, where its faces differ, a dipole correction. A relaxation had that only if the slab has a gap and its two vacuum levels differ by over 1 eV. The closed cell has the same points in the plane, and its cut was opened by lengthening its third vector, with fewer points along that as it opens, which can move the curve's tail by up to 3% of the work. All values are from plane waves to 600 eV and the PAW datasets Cu_GW and Bi_d_GW. Stresses were corrected for the basis's Pulay stress. The clean cells were run without spin. PBEsol, RPBE and r²SCAN+rVV10 repeated the key energies, and the traction at r²SCAN's peak, as single points on its structures, strained to their own lattices, but for r²SCAN+rVV10, which is on r²SCAN's. The other functionals had the starting moments of r²SCAN's magnetic states, and tried no others. Bader's charges are from critic2. Neighbours are listed out to 3.08 Å, or to 1.22 times the nearest one's distance if that is more, and gaps are those on the k-mesh. There is no spin–orbit coupling, zero-point motion or temperature.", "known_errors": "On the cases calculated so far, the main method missed its check against published measurements, most of them taken from abstracts or at second hand: against solutes' measured enthalpies of segregation to elements' surfaces, the sign was right in 63 of 69. The size was off by 85% (0.33 eV) at the median of 30, and typically 1.7 times the measured one, and the order was right in 87% of the pairs whose measurements differ by over 30%. In a few tests, a finer k-mesh, a thicker slab or single points in a second code, our DFT code, moved a guest's change in the relaxed work by about 0.01 eV, or under 1% of its cell's work. A harder search of 9 random cases moved none by over 0.01 eV. Those forms are included, but a face, or a guest on a site, may have a lower one too. The changes in the rigid work and the traction depend far more on the guest's form, and on how it lies to the cut: with N in AlN, two equally low forms give the first as 0.0 and −1.0 eV. ", "change_in_the_relaxed_work_eV_per_guest": {"r2SCAN": -2.91, "PBEsol": -2.7, "RPBE": -2.29, "r2SCAN+rVV10": -2.9}, "agreement_on_that_change": "The methods agree on the sign. They span 0.62 eV, or 23% of their mean size.", "change_in_the_relaxed_work_percent": {"r2SCAN": -29.8, "PBEsol": -26.6, "RPBE": -31.4, "r2SCAN+rVV10": -25.0}, "change_in_the_rigid_work_eV_per_guest": {"r2SCAN": -1.84, "PBEsol": -1.72, "RPBE": -1.44, "r2SCAN+rVV10": -1.85}, "change_in_the_peak_traction_percent": {"r2SCAN": -18.2, "PBEsol": -15.9, "RPBE": -17.1, "r2SCAN+rVV10": -16.9}, "agreement_on_the_traction's_change": "The methods agree on the sign. They span 2.3 percentage points, or 14% of their mean size.", "relaxed_work_of_separation_J_per_m2": {"with_guests": {"r2SCAN": 2.21, "PBEsol": 2.41, "RPBE": 1.526, "r2SCAN+rVV10": 2.79}, "clean": {"r2SCAN": 3.14, "PBEsol": 3.29, "RPBE": 2.23, "r2SCAN+rVV10": 3.73}}, "peak_traction_GPa": {"with_guests": {"r2SCAN": 18.2, "PBEsol": 20.0, "RPBE": 14.4, "r2SCAN+rVV10": 20.0}, "clean": {"r2SCAN": 22.2, "PBEsol": 23.7, "RPBE": 17.3, "r2SCAN+rVV10": 24.0}}, "cut": {"bonds_broken_in_the_cell": "27 Cu–Cu of 2.53 Å", "outermost_atoms": "9 Cu on both faces", "gap_between_its_atomic_planes_ang": 2.06}, "perfect_crystal_r2SCAN": {"space_group": "Fm-3m (225)", "conventional_cell_to_which_the_indices_refer": {"a_ang": 3.573}, "atoms": [{"element": "Cu", "neighbours_ang": "12 Cu at 2.527", "bader_charge_e": 0.0}]}, "guest_in_the_crystal_r2SCAN": {"distance_from_the_cut's_middle_ang": 1.07, "neighbours_ang": "6 Cu at 2.614, 6 Cu at 2.702", "bader_charge_e": 0.14, "expansion_along_the_normal_ang": 0.19, "starts_on_the_coarser_mesh": [{"start": "one of the search's", "ended": "as the one given"}], "structure": {"cell_ang": [[7.58, 0.0, 0.0], [3.79, 6.565, 0.0], [-1.263, 0.729, 14.63]], "atoms_ang": ["Cu 1.266 0.728 1.090", "Cu 2.525 1.445 3.197", "Cu 3.792 2.186 5.238", "Cu 5.055 2.917 7.282", "Cu 6.306 3.639 9.343", "Cu 7.529 4.346 11.351", "Cu 2.526 2.859 1.190", "Cu 3.797 3.643 3.186", "Cu 5.056 4.376 5.238", "Cu 6.314 5.106 7.302", "Cu 7.573 5.839 9.354", "Cu 8.844 6.624 11.351", "Cu 10.150 7.369 13.585", "Cu 3.841 5.136 1.190", "Cu 5.064 5.844 3.197", "Cu 6.315 6.566 5.258", "Cu 7.578 7.296 7.302", "Cu 8.845 8.037 9.343", "Cu 10.104 8.754 11.450", "Cu 11.327 9.407 13.585", "Cu 3.786 0.728 1.090", "Cu 5.053 1.460 3.156", "Cu 6.318 2.188 5.224", "Cu 7.579 2.914 7.297", "Cu 8.844 3.638 9.352", "Cu 10.158 4.347 11.349", "Cu 11.457 5.106 13.584", "Cu 5.062 2.913 1.069", "Cu 6.315 3.647 3.156", "Cu 7.577 4.374 5.240", "Cu 8.843 5.106 7.297", "Cu 10.115 5.839 9.352", "Cu 11.379 6.570 11.469", "Cu 12.633 7.294 13.602", "Cu 6.316 5.110 1.090", "Cu 7.566 5.843 3.198", "Cu 8.843 6.569 5.240", "Cu 10.109 7.297 7.297", "Cu 11.372 8.022 9.383", "Cu 12.634 8.742 11.469", "Cu 13.940 9.407 13.584", "Cu 6.317 0.740 1.071", "Cu 7.578 1.460 3.158", "Cu 8.841 2.185 5.244", "Cu 10.107 2.914 7.300", "Cu 11.384 3.639 9.342", "Cu 12.634 4.372 11.450", "Cu 13.810 5.106 13.586", "Cu 7.571 2.913 1.071", "Cu 8.835 3.643 3.188", "Cu 10.108 4.376 5.244", "Cu 11.374 5.108 7.300", "Cu 12.635 5.835 9.385", "Cu 13.888 6.569 11.471", "Cu 15.117 7.369 13.586", "Cu 8.792 5.135 1.191", "Cu 10.106 5.844 3.188", "Cu 11.372 6.568 5.244", "Cu 12.633 7.294 7.317", "Cu 13.898 8.022 9.385", "Cu 15.164 8.754 11.450", "Cu 16.424 9.482 13.568", "Bi 8.844 5.106 13.585"]}}, "guest_on_a_face_r2SCAN": {"face": "upper", "height_over_the_host's_outermost_atom_ang": 1.0, "neighbours_ang": "6 Cu at 2.742, 3 Cu at 3.341", "bader_charge_e": 0.07, "work_function_eV": {"upper_face": 4.46, "lower_face": 4.86}, "starts_on_the_coarser_mesh": [{"start": "one of the search's", "ended": "as the one given"}], "structure": {"cell_ang": [[7.58, 0.0, 0.0], [3.79, 6.565, 0.0], [0.0, 0.0, 24.9]], "atoms_ang": ["Cu 1.263 0.729 6.291", "Cu 2.526 1.458 8.330", "Cu 3.791 2.189 10.382", "Cu 5.053 2.918 12.439", "Cu 6.320 3.649 14.506", "Cu 7.599 4.387 16.564", "Cu 2.525 2.919 6.286", "Cu 3.790 3.647 8.330", "Cu 5.053 4.375 10.382", "Cu 6.317 5.106 12.439", "Cu 7.581 5.834 14.504", "Cu 8.844 6.543 16.564", "Cu 10.121 7.318 18.582", "Cu 3.788 5.106 6.286", "Cu 5.053 5.836 8.330", "Cu 6.315 6.566 10.383", "Cu 7.580 7.294 12.439", "Cu 8.844 8.019 14.506", "Cu 10.111 8.750 16.544", "Cu 11.356 9.458 18.582", "Cu 3.790 0.728 6.286", "Cu 5.053 1.459 8.330", "Cu 6.316 2.189 10.382", "Cu 7.580 2.918 12.439", "Cu 8.844 3.648 14.504", "Cu 10.088 4.387 16.564", "Cu 11.398 5.106 18.582", "Cu 5.053 2.918 6.289", "Cu 6.317 3.647 8.330", "Cu 7.580 4.376 10.385", "Cu 8.844 5.106 12.439", "Cu 10.106 5.834 14.504", "Cu 11.367 6.563 16.539", "Cu 12.634 7.294 18.559", "Cu 6.318 5.106 6.286", "Cu 7.580 5.835 8.334", "Cu 8.844 6.565 10.385", "Cu 10.107 7.294 12.439", "Cu 11.370 8.024 14.493", "Cu 12.634 8.756 16.539", "Cu 13.911 9.458 18.582", "Cu 6.316 0.728 6.286", "Cu 7.581 1.458 8.330", "Cu 8.844 2.186 10.383", "Cu 10.107 2.918 12.439", "Cu 11.367 3.649 14.506", "Cu 12.634 4.381 16.544", "Cu 13.869 5.106 18.582", "Cu 7.581 2.919 6.286", "Cu 8.844 3.647 8.334", "Cu 10.107 4.376 10.385", "Cu 11.370 5.106 12.439", "Cu 12.634 5.835 14.493", "Cu 13.900 6.563 16.539", "Cu 15.146 7.318 18.582", "Cu 8.844 5.106 6.290", "Cu 10.107 5.835 8.334", "Cu 11.372 6.566 10.383", "Cu 12.634 7.294 12.439", "Cu 13.897 8.024 14.493", "Cu 15.156 8.750 16.544", "Cu 16.424 9.482 18.562", "Bi 8.844 5.106 19.580"]}}, "clean_slab_r2SCAN": {"work_function_eV": 4.85, "largest_move_from_the_crystal's_sites_ang": 0.03}, "rigid_opening_with_guests_r2SCAN": {"columns": ["opening_ang", "energy_J_per_m2", "traction_GPa"], "rows": ["0 | 0.0 | 0.45", "0.25 | 0.24 | 15.4", "0.45 | 0.585 | 18.2", "0.65 | 0.944 | 17.3", "0.9 | 1.341 | 14.5", "1.4 | 1.908 | 8.59", "2.2 | 2.345 | 3.06", "apart | 2.557 | –"]}, "rigid_opening_clean_r2SCAN": {"columns": ["opening_ang", "energy_J_per_m2", "traction_GPa"], "rows": ["0 | 0.0 | -0.07", "0.25 | 0.28 | 18.7", "0.45 | 0.7 | 22.2", "0.65 | 1.139 | 21.2", "0.9 | 1.626 | 17.6", "1.4 | 2.322 | 10.6", "2.2 | 2.87 | 4.23", "apart | 3.15 | –"]}, "run_times": ["r²SCAN relaxation of the crystal, in VASP (1 atoms): 227 s on 16 vCPUs (AMD EPYC).", "a search of cuts and their faces on the learned potential PET-MAD (7 atoms): 66 s on 16 vCPUs (Intel Xeon).", "r²SCAN relaxation of a slab, in VASP (7 atoms): 104 s on 16 vCPUs (AMD EPYC).", "r²SCAN relaxation of a slab, from a shake, in VASP (7 atoms): 236 s on 16 vCPUs (AMD EPYC).", "a search of faces in a wider cell on the learned potential PET-MAD (63 atoms): 386 s on 16 vCPUs (AMD EPYC).", "r²SCAN relaxation of a slab, in VASP, 2 runs (63 atoms): 835 to 1,353 s each on 32 vCPUs (AMD EPYC).", "r²SCAN relaxation of a slab, from a shake, in VASP (63 atoms): 4,725 s on 32 vCPUs (AMD EPYC).", "a search of a guest's sites on the learned potential PET-MAD (63 atoms): 124 s on 16 vCPUs (Intel Xeon).", "r²SCAN single point of the closed cell, in VASP, 3 runs (63 atoms): 1,991 to 9,877 s each on 32 vCPUs (AMD EPYC).", "r²SCAN single point of a slab, in VASP, 4 runs (63 atoms): 1,673 to 3,839 s each on 32 vCPUs (AMD EPYC).", "r²SCAN single point of a partly opened cut, in VASP, 12 runs (63 atoms): 2,477 to 4,388 s each on 32 vCPUs (AMD EPYC, Intel Xeon).", "PBEsol relaxation of the crystal, in VASP (1 atoms): 38 s on 16 vCPUs (AMD EPYC).", "PBEsol single point of the closed cell, in VASP, 2 runs (63 atoms): 3,018 to 3,440 s each on 32 vCPUs (AMD EPYC, Intel Xeon).", "PBEsol single point of a slab, in VASP, 4 runs (63 atoms): 1,354 to 2,979 s each on 32 vCPUs (AMD EPYC).", "PBEsol single point of a partly opened cut, in VASP, 2 runs (63 atoms): 3,291 to 3,822 s each on 32 vCPUs (AMD EPYC).", "RPBE relaxation of the crystal, in VASP (1 atoms): 43 s on 16 vCPUs (AMD EPYC).", "RPBE single point of the closed cell, in VASP, 2 runs (63 atoms): 4,303 to 7,814 s each on 32 vCPUs (AMD EPYC, Intel Xeon).", "RPBE single point of a slab, in VASP, 4 runs (63 atoms): 1,320 to 4,917 s each on 32 vCPUs (AMD EPYC, Intel Xeon).", "RPBE single point of a partly opened cut, in VASP, 2 runs (63 atoms): 3,234 to 3,325 s each on 32 vCPUs (AMD EPYC).", "r²SCAN+rVV10 single point of the closed cell, in VASP, 2 runs (63 atoms): 5,054 to 5,485 s each on 32 vCPUs (AMD EPYC, Intel Xeon).", "r²SCAN+rVV10 single point of a slab, in VASP, 4 runs (63 atoms): 1,326 to 5,517 s each on 32 vCPUs (AMD EPYC, Intel Xeon).", "r²SCAN+rVV10 single point of a partly opened cut, in VASP, 2 runs (63 atoms): 3,892 to 4,281 s each on 32 vCPUs (AMD EPYC).", "r²SCAN relaxation of the crystal with its guest, in VASP (63 atoms): 3,351 s on 32 vCPUs (AMD EPYC)."]}